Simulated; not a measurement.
{"formula": "Sr2CmSbO6", "space_group": "P2_1/c", "property": "effective masses", "method": {"name": "r²SCAN without spin–orbit coupling or phonons, as the bare bands' conductivity masses, averaged over each edge's carriers at 300 K", "program": "The DFT code and BoltzTraP2 26.3.1", "known_error": "We have no test on magnets or on f bands, whose masses depend strongly on the functional."}, "notes": ["A carrier's mass is the harmonic mean over directions.", "The distance to the next band is the least at one k-point, among the states within 0.1 eV of the edge.", "The moments are held in their order, which a real crystal may have lost at 300 K. Another order, even of nearly the same energy, can halve or double a heavy mass.", "Values are capped at 50 mₑ. A heavier mass is only rough, and the interpolation's noise can make it far too light.", "In reality an actinide's 5f bands are much changed by spin–orbit coupling and by correlation, which are left out, so the figures for any edge that is made of them are only a rough guide.", "Coordinates of k are in the reciprocal axes of the conventional cell.", "The remaining notes are on the crystal's structure and ground state.", "Nearly all the compounds of Cm from which the hull is built are copies of like elements' compounds, so a missing competing phase is likelier than usual.", "The gap in r²SCAN is typically 20 to 30% too narrow, by our tests.", "With spin–orbit coupling a gap in r²SCAN is usually too narrow, so it needn't be nearer the real one than the gap without.", "r²SCAN can choose the wrong magnetic order, or give one to a crystal that really has none."], "structure": {"cell": {"a": 5.87, "b": 5.973, "c": 10.184, "beta": 124.86}, "sites": [["Sr", "4e", 0.2606, 0.0406, 0.7502], ["Cm", "2a", 0, 0, 0], ["Sb", "2d", 0.5, 0, 0.5], ["O", "4e", 0.1825, 0.0292, 0.2701], ["O", "4e", 0.272, 0.6912, 0.0441], ["O", "4e", 0.3627, 0.2274, 0.0494]], "relaxed_in": "r²SCAN", "starting_structure": "a guess, made by putting other elements into another crystal's structure, with its cell estimated from like compounds, by learned potentials and a fit to DFT's volumes"}, "values": {"electron_mass_mₑ": 0.42, "electron_masses_by_direction_mₑ": {"along b": 0.4, "at 2° from a": 0.41, "at 2° from the normal to the ab plane": 0.46}, "electron_density_of_states_mass_mₑ": 0.41, "effective_density_of_conduction_states_at_300_K_per_cm3": 6.6e+18, "conduction_bottom_at": "Γ", "distance_to_the_next_conduction_band_of_its_spin_eV": 0.4, "hole_mass_mₑ": 2.2, "hole_masses_by_direction_mₑ": {"along b": 1.1, "along a": 2.6, "normal to the ab plane": "over 50"}, "hole_density_of_states_mass_mₑ": 3.7, "effective_density_of_valence_states_at_300_K_per_cm3": 1.8e+20, "valence_top_at": "zone-boundary point k = (0.5, 0, 0)", "distance_to_the_next_valence_band_of_its_spin_eV": 0.12}, "ground_state": {"method": "r²SCAN", "program": "dft", "energy_above_hull_meV_per_atom": 0, "magnetic_order": "antiferromagnetic"}, "notes_on_the_results": {"notes": ["Holes, whose edge lies at the zone-boundary point k = (0.5, 0, 0): 1.05 mₑ along b, 2.56 along a and 150 normal to the ab plane, with a harmonic mean of 2.22. Their density-of-states mass, with all bands and valleys, is 3.73 mₑ. At the edge's own wavevector, the next band of its spin lies 0.21 eV lower. Among the states within 0.1 eV of the edge, that vertical distance falls to about 0.12 eV."]}, "run_times": {"this_property": ["r²SCAN single point with band energies, 5 runs (20 atoms, 140 k-points, spin-polarised): from 96 s (bands at 101 k-points) to 3.3 min (bands at 268 k-points) on 16 vCPUs, summing to 13 min.", "BoltzTraP2, band interpolation and Boltzmann transport (20 atoms, 10 bands, 626 irreducible k-points): 12 s on 4 vCPUs (AMD EPYC).", "Together these used 3.4 vCPU-hours."]}}